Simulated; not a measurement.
{"material": "P4₂/mnm IrO₂(101) on C2/c Ba₂ZnO₃(001)", "family": "metals on semiconductors and insulators", "design": {"substrate": "Ba2ZnO3", "film": "IrO2", "fit": 1}, "method": "One abrupt interface between two stoichiometric slabs in vacuum, at 0 K, with the film strained to the substrate. Indices are on the axes of each space group's standard setting. Each crystal was relaxed beforehand in r²SCAN+rVV10 in VASP. The learned potential PET-MAD ranked its faces and endings, and with D3 chose the arrangement, and but for magnetic metals and some other magnets set the film's thinning and inner displacements and each slab's far face, which DFT holds as they are. r²SCAN+rVV10 in our DFT code (PAW, 480 eV, dipole correction) relaxed up to 6 Å on each side of the interface, and the same atoms of each slab alone, for up to three pairs of endings. The values are those of the pair with the highest work of separation less the cost of its two cuts, which is the potential's less what the bare slabs gain in DFT. Band edges are those of the unstrained bulk crystals in HSE06, plus any spin–orbit shift from r²SCAN in VASP, lined up by the atoms' potentials in each slab's middle, and followed to the interface along any field there.", "check_against_measurements": {"summary": "The barriers were compared with published measurements on 249 pairs, whatever face was measured and with a pair's two barriers related by its measured gap, and were 0.45 eV off for electrons and 0.53 for holes (root mean square), with the largest misses on wide gaps. Their differences between two substrates under one metal beat predicting none, though for electrons only narrowly without the gaps of over 5 eV, but those between two metals on one substrate didn't: they were 0.44 eV off against 0.38, though 70% of those measured at 0.2 eV or more had the right sign. The works were compared with those of 62 pairs, mostly from liquid drops on ceramics or glass and then raised by 28% (the median by which the solid metals' calculated surface energies exceed their liquids' measured surface tensions), and were 0.76 J/m² too high on average, most of all on nitrides, SiC and diamond, and their differences were worse than predicting none (1.04 against 0.54 J/m²). The dipole is unchecked. Where two metals' barriers were calculated to differ by 0.65 eV or more, the measured difference was typically a third of that, so a ranking of metals is the calculation's, and may not hold in real contacts. The 25 electron barriers that were calculated at 0.6 eV or less, with 1.5 eV or more for holes, were 0.5 eV too low on average. About a fifth of the library was added after this comparison: most of its magnets, ordered alloys and semimetals, every crystal of over 24 atoms, and those with Pr, Nd or a noble gas. Eleven electron barriers with those metals, seven of them Cr's, were then 0.77 eV off, or 0.43 without Cr on BN, which was 2.2 eV too low. Three more were stopped unfinished.", "properties": {"electron barrier": {"bar": "missed, with an error in a change of substrate of 0.63 eV, against a bar of 0.40 and 1.31 for predicting no change", "least_change_taken_as_resolved": "0.65 eV"}, "hole barrier": {"bar": "missed, with an error in a change of substrate of 0.80 eV, against a bar of 0.40 and 1.71 for predicting no change", "least_change_taken_as_resolved": "0.8 eV"}}, "failed": {"a barrier's change between two metals on one substrate": "an error of 0.44 eV, against a bar of 0.40 and 0.38 for predicting no change", "work of separation": "an error in a change of 1.04 J/m², against a bar of 0.45 and 0.54 for predicting no change"}}, "known_limit": "Against measurements of liquid metals on crystals with a gap, this method's works of separation did worse than predicting no change. They are those of ideal, clean faces, and can be many times the measured ones, above all on diamond, SiC and nitrides. Our DFT code often warns that a k-mesh, which is shifted off Γ, lacks the crystal's symmetry. For 107 bulk crystals with that warning, the HSE06 gaps were within 0.1 eV of VASP's. Its effect on the slabs is untested.", "warnings": ["Nothing tests how far the two crystals would react in time, or whether this interface could be grown. Other faces, endings or oxygen contents can give very different values."], "caution": "Some of these results are doubtful; see the notes after them.", "substrate": {"formula": "Ba2ZnO3", "space_group": "C2/c", "lattice_lengths_A": [5.803, 11.328, 12.557], "face": "(001)", "cells_in_the_ending": 1, "outer_planes_before_relaxing": "O, Ba at 0.5 Å, BaO at 1.4 Å, Zn at 1.6 Å", "on_the_relaxed_bare_face": "each element's outermost atom lies at a depth of 0.0 Å for O, 0.3 Å for Ba and 1.3 Å for Zn", "hse06_gap_eV": 4.47, "r2scan_rvv10_gap_without_spin_orbit_coupling_eV": 3.44, "spin_orbit_coupling_included": true, "bare_ionisation_energy_eV": 5.2, "bare_electron_affinity_eV": 0.73}, "film": {"formula": "IrO2", "space_group": "P4_2/mnm", "lattice_lengths_A": [4.47, 4.47, 3.159], "face": "(101)", "cells_in_the_ending": 1, "outer_planes_before_relaxing": "O₂, Ir₂ at 0.8 Å, O₂ at 1.6 Å, O₂ at 2.6 Å", "on_the_relaxed_bare_face": "each element's outermost atom lies at a depth of 0.0 Å for O and 0.8 Å for Ir", "note": "The lattice lengths are the unstrained crystal's, and the bare levels the strained film's.", "bare_work_function_eV": 5.42}, "fit": "4 cells of IrO₂(101) on 3 of Ba₂ZnO₃(001), with [12-1] along [310], in 98.6 Å² and 228 atoms; the film is strained by +3.5% and −2.6% in the plane and −0.3% along its normal", "values": {"electron_barrier_eV": 2.72, "hole_barrier_eV": 1.75, "work_of_separation_J_per_m2": 1.41, "shortest_distance_across_A": 2.02, "interface_dipole_eV": 1.96}, "standard_errors": {}, "definitions": {"electron_barrier_eV": "The substrate's conduction edge less the Fermi level.", "hole_barrier_eV": "The Fermi level less the substrate's valence edge.", "work_of_separation_J_per_m2": "The energy to part the interface into two relaxed slabs, with the film still strained.", "shortest_distance_across_A": "The shortest distance between an atom of the substrate and one of the film.", "interface_dipole_eV": "How far joining raises the film's levels against the substrate's, from where a common vacuum level puts them."}, "search": ["the learned potential PET-MAD, with D3's dispersion, relaxed 32 placings, and has a work of separation of 1.47 J/m² for this one", "Ba₂ZnO₃ ends, before relaxing and in one cell of its face, in O, Ba at 0.5 Å, BaO at 1.4 Å, Zn at 1.6 Å", "IrO₂ ends, before relaxing and in one cell of its face, in O₂, Ir₂ at 0.8 Å, O₂ at 1.6 Å, O₂ at 2.6 Å"], "other_endings": [], "bonding": "shortest distance across 2.02 Å (Ir–O, the film's atom first); contacts within 1.17 times their covalent radii and 0.7 Å of both atoms' shortest: Ir–O 3.0 per nm² at 2.02–2.06 Å, O–Ba 12.2 per nm² at 2.52–3.23 Å, Ir–Ba 2.0 per nm² at 2.95–3.55 Å", "structure": {"cell_A": [[8.704, 5.664, 0.0], [-8.704, 5.664, 0.0], [0.0, 0.0, 44.8]], "symbols": "O Ba O Ba Zn O O Zn Ba O Ba O O Ba O Ba Zn O O Zn Ba O Ba O O Ba O Ba Zn O O Zn Ba O Ba O O Ba O Ba Zn O O Zn Ba O Ba O O Ba O Ba Zn O O Zn Ba O Ba O O Ba O Ba Zn O O Zn Ba O Ba O O Ba O Ba Zn O O Zn Ba O Ba O O Ba O Ba Zn O O Zn Ba O Ba O O Ba O Ba Zn O O Zn Ba O Ba O O O Ir Ir O O O O Ir Ir O O O O Ir Ir O O O O Ir Ir O O O O Ir Ir O O O O Ir Ir O O O O Ir Ir O O O O Ir Ir O O O O Ir Ir O O O O Ir Ir O O O O Ir Ir O O O O Ir Ir O O O O Ir Ir O O O O Ir Ir O O O O Ir Ir O O O O Ir Ir O O O O Ir Ir O O O O Ir Ir O O O O Ir Ir O O O O Ir Ir O O", "substrate_atoms": 108, "positions_from_the_learned_potential_A": [[-5.1, 4.36, 6.98], [0.28, 9.94, 7.3], [0.01, 7.61, 8.14], [3.23, 7.99, 8.36], [0.35, 5.69, 8.31], [2.01, 5.61, 9.44], [-6.74, 4.57, 9.47], [-2.2, 5.65, 10.56], [0.68, 7.97, 10.74], [3.86, 7.58, 10.96], [-5.11, 4.48, 11.67], [0.54, 10.21, 12.2], [0.85, 6.78, 13.06], [-2.2, 6.84, 13.57], [-5.4, 3.73, 14.3], [0.7, 9.0, 14.55], [-5.11, 5.64, 14.68], [-3.47, 5.63, 15.76], [-0.57, 6.74, 15.76], [-7.63, 5.64, 16.85], [-4.74, 3.34, 16.98], [1.36, 9.39, 17.23], [1.06, 6.84, 17.95], [-1.98, 6.78, 18.47], [-4.58, 4.55, 19.33], [1.06, 10.12, 19.87], [0.7, 7.66, 20.5], [4.09, 7.92, 20.78], [1.02, 5.77, 20.9], [2.61, 6.02, 22.01], [-6.03, 4.57, 22.02], [-1.48, 5.83, 23.18], [1.15, 8.19, 23.28], [-1.35, 7.73, 23.33], [-3.96, 4.06, 23.79], [-6.15, 4.6, 24.9], [6.51, 4.36, 6.98], [3.18, 4.28, 7.3], [2.92, 1.95, 8.14], [-2.57, 7.99, 8.36], [-5.45, 5.69, 8.31], [-3.8, 5.61, 9.44], [4.86, 4.57, 9.47], [-8.0, 5.65, 10.56], [-5.12, 7.97, 10.74], [-1.95, 7.58, 10.96], [6.49, 4.48, 11.67], [3.44, 4.55, 12.2], [-4.96, 6.78, 13.06], [0.7, 1.18, 13.57], [-2.5, 9.39, 14.3], [3.6, 3.34, 14.55], [6.5, 5.64, 14.68], [8.14, 5.63, 15.76], [-6.37, 6.74, 15.76], [3.97, 5.64, 16.85], [-1.84, 9.0, 16.98], [4.26, 3.73, 17.23], [-4.74, 6.84, 17.95], [0.92, 1.12, 18.47], [-1.68, 10.21, 19.33], [3.93, 4.44, 19.86], [-5.09, 7.57, 20.54], [-1.93, 7.99, 20.78], [-4.77, 5.68, 20.92], [-3.09, 5.74, 21.97], [5.45, 4.54, 21.98], [-7.1, 5.63, 23.32], [-4.56, 7.7, 23.44], [1.66, 1.88, 23.31], [-2.06, 9.97, 24.19], [3.62, 4.55, 24.5], [0.7, 4.36, 6.98], [-2.62, 4.28, 7.3], [-2.89, 1.95, 8.14], [0.33, 2.32, 8.36], [6.15, 5.69, 8.31], [7.81, 5.61, 9.44], [-0.94, 4.57, 9.47], [3.6, 5.65, 10.56], [-2.22, 2.31, 10.74], [0.96, 1.92, 10.96], [0.69, 4.48, 11.67], [-2.36, 4.55, 12.2], [6.65, 6.78, 13.06], [3.6, 6.84, 13.57], [0.4, 3.73, 14.3], [-2.2, 3.34, 14.55], [0.69, 5.64, 14.68], [2.33, 5.63, 15.76], [5.23, 6.74, 15.76], [-1.83, 5.64, 16.85], [1.06, 3.34, 16.98], [-1.54, 3.73, 17.23], [6.87, 6.84, 17.95], [3.82, 6.78, 18.47], [1.23, 4.55, 19.33], [-1.83, 4.46, 19.88], [-1.8, 1.83, 20.54], [0.99, 2.31, 20.74], [6.9, 5.62, 21.07], [-0.24, 10.94, 22.42], [-0.28, 4.74, 21.97], [4.19, 5.77, 23.12], [-1.06, 2.03, 23.63], [5.22, 7.34, 23.12], [1.28, 4.44, 23.98], [-1.5, 4.59, 24.73], [-1.98, 5.04, 37.82], [-1.59, 7.87, 37.82], [-0.82, 6.34, 37.01], [-2.75, 9.17, 37.01], [-3.77, 7.54, 36.22], [-4.16, 4.71, 36.22], [-2.01, 8.9, 35.23], [-1.56, 6.07, 35.22], [-0.68, 10.12, 34.44], [-2.89, 7.29, 34.44], [-3.74, 5.68, 33.62], [-4.18, 8.51, 33.62], [-1.99, 7.06, 32.66], [-1.58, 9.89, 32.66], [-0.7, 8.28, 31.85], [-2.87, 5.45, 31.85], [4.95, 3.84, 31.04], [-4.18, 6.66, 31.03], [-2.01, 5.24, 30.07], [-1.57, 8.05, 30.08], [-0.7, 6.42, 29.26], [-2.87, 9.27, 29.27], [-3.76, 7.66, 28.5], [-4.22, 4.82, 28.43], [-1.95, 8.98, 27.54], [-1.62, 6.16, 27.5], [-0.72, 4.64, 26.59], [-2.95, 7.35, 26.76], [-3.92, 5.95, 25.83], [-3.98, 8.64, 25.83], [2.37, 5.04, 37.82], [2.76, 7.87, 37.82], [3.53, 6.34, 37.01], [1.6, 9.17, 37.01], [0.58, 7.54, 36.22], [0.2, 4.71, 36.22], [2.35, 8.9, 35.23], [2.79, 6.07, 35.22], [-5.03, 4.46, 34.44], [1.46, 7.29, 34.44], [0.61, 5.68, 33.62], [0.18, 8.51, 33.62], [2.37, 7.06, 32.66], [-5.93, 4.23, 32.66], [3.66, 8.28, 31.85], [1.48, 5.45, 31.85], [0.62, 9.48, 31.07], [0.18, 6.66, 31.04], [2.34, 5.23, 30.05], [2.79, 8.04, 30.08], [3.66, 6.41, 29.24], [1.49, 9.27, 29.3], [0.59, 7.68, 28.5], [0.15, 4.81, 28.41], [2.33, 9.04, 27.53], [2.81, 6.2, 27.42], [3.83, 4.6, 26.53], [1.43, 7.43, 26.74], [0.54, 5.98, 25.85], [0.23, 8.73, 25.92], [-6.33, 5.04, 37.82], [2.76, 2.21, 37.82], [-5.17, 6.34, 37.01], [1.6, 3.5, 37.01], [0.58, 1.87, 36.22], [0.2, 10.37, 36.22], [2.35, 3.24, 35.23], [-5.91, 6.07, 35.22], [3.68, 4.46, 34.44], [1.46, 1.63, 34.44], [-8.1, 5.68, 33.62], [0.18, 2.84, 33.62], [-6.34, 7.06, 32.66], [2.77, 4.23, 32.66], [3.66, 2.62, 31.85], [-7.22, 5.45, 31.85], [0.61, 3.84, 31.02], [0.18, 1.01, 31.05], [-6.34, 5.21, 30.1], [2.79, 2.41, 30.06], [-5.08, 6.43, 29.25], [1.5, 3.63, 29.22], [0.62, 2.0, 28.46], [0.23, 10.52, 28.56], [2.38, 3.39, 27.37], [-6.04, 6.2, 27.46], [-5.16, 4.63, 26.64], [1.33, 1.76, 26.67], [0.36, 0.3, 25.84], [0.11, 3.0, 25.84], [6.72, 5.04, 37.82], [-1.59, 2.21, 37.82], [-0.82, 0.67, 37.01], [-2.75, 3.5, 37.01], [4.93, 7.54, 36.22], [4.55, 4.71, 36.22], [-2.01, 3.24, 35.23], [7.14, 6.07, 35.22], [-0.68, 4.46, 34.44], [5.81, 7.29, 34.44], [4.96, 5.68, 33.62], [-4.18, 2.84, 33.62], [-1.99, 1.4, 32.66], [-1.58, 4.23, 32.66], [-0.7, 2.62, 31.85], [5.83, 5.45, 31.85], [-3.75, 3.83, 31.05], [4.52, 6.65, 31.04], [6.7, 5.22, 30.07], [-1.56, 2.41, 30.07], [-0.7, 0.79, 29.27], [-2.88, 3.64, 29.26], [4.98, 7.67, 28.53], [4.5, 4.78, 28.43], [-2.04, 3.43, 27.46], [7.09, 6.2, 27.52], [-0.61, 10.24, 26.75], [5.73, 7.44, 26.76], [5.1, 5.9, 25.9], [-4.3, 2.94, 26.0]], "relaxed_positions_A": [[-5.1, 4.36, 6.98], [0.28, 9.94, 7.3], [0.01, 7.61, 8.14], [3.23, 7.99, 8.36], [0.35, 5.69, 8.31], [2.01, 5.61, 9.44], [-6.74, 4.57, 9.47], [-2.2, 5.65, 10.56], [0.68, 7.97, 10.74], [3.86, 7.58, 10.96], [-5.11, 4.48, 11.67], [0.54, 10.21, 12.2], [0.85, 6.78, 13.06], [-2.2, 6.84, 13.57], [-5.4, 3.73, 14.3], [0.7, 9.0, 14.55], [-5.11, 5.64, 14.68], [-3.47, 5.63, 15.76], [-0.57, 6.74, 15.76], [-7.63, 5.64, 16.85], [-4.74, 3.34, 16.98], [1.36, 9.39, 17.23], [1.06, 6.84, 17.95], [-1.98, 6.78, 18.47], [-4.58, 4.55, 19.33], [1.05, 10.13, 19.85], [0.7, 7.67, 20.52], [4.08, 7.93, 20.76], [1.01, 5.78, 20.9], [2.61, 6.02, 22.0], [-6.04, 4.57, 22.01], [-1.47, 5.82, 23.16], [1.18, 8.2, 23.24], [-1.35, 7.71, 23.37], [-3.96, 4.08, 23.74], [-6.14, 4.56, 24.85], [6.51, 4.36, 6.98], [3.18, 4.28, 7.3], [2.92, 1.95, 8.14], [-2.57, 7.99, 8.36], [-5.45, 5.69, 8.31], [-3.8, 5.61, 9.44], [4.86, 4.57, 9.47], [-8.0, 5.65, 10.56], [-5.12, 7.97, 10.74], [-1.95, 7.58, 10.96], [6.49, 4.48, 11.67], [3.44, 4.55, 12.2], [-4.96, 6.78, 13.06], [0.7, 1.18, 13.57], [-2.5, 9.39, 14.3], [3.6, 3.34, 14.55], [6.5, 5.64, 14.68], [8.14, 5.63, 15.76], [-6.37, 6.74, 15.76], [3.97, 5.64, 16.85], [-1.84, 9.0, 16.98], [4.26, 3.73, 17.23], [-4.74, 6.84, 17.95], [0.92, 1.12, 18.47], [-1.68, 10.21, 19.33], [3.92, 4.46, 19.85], [-5.1, 7.59, 20.56], [-1.94, 7.99, 20.77], [-4.79, 5.68, 20.92], [-3.09, 5.77, 21.94], [5.45, 4.52, 22.0], [-7.13, 5.61, 23.39], [-4.56, 7.69, 23.4], [1.65, 1.87, 23.39], [-2.04, 9.94, 24.16], [3.6, 4.56, 24.48], [0.7, 4.36, 6.98], [-2.62, 4.28, 7.3], [-2.89, 1.95, 8.14], [0.33, 2.32, 8.36], [6.15, 5.69, 8.31], [7.81, 5.61, 9.44], [-0.94, 4.57, 9.47], [3.6, 5.65, 10.56], [-2.22, 2.31, 10.74], [0.96, 1.92, 10.96], [0.69, 4.48, 11.67], [-2.36, 4.55, 12.2], [6.65, 6.78, 13.06], [3.6, 6.84, 13.57], [0.4, 3.73, 14.3], [-2.2, 3.34, 14.55], [0.69, 5.64, 14.68], [2.33, 5.63, 15.76], [5.23, 6.74, 15.76], [-1.83, 5.64, 16.85], [1.06, 3.34, 16.98], [-1.54, 3.73, 17.23], [6.87, 6.84, 17.95], [3.82, 6.78, 18.47], [1.23, 4.55, 19.33], [-1.84, 4.48, 19.85], [-1.8, 1.83, 20.58], [0.99, 2.3, 20.73], [6.9, 5.61, 21.07], [-0.25, 10.91, 22.47], [-0.29, 4.72, 21.95], [4.18, 5.78, 23.13], [-1.09, 2.03, 23.58], [5.19, 7.36, 23.13], [1.28, 4.41, 23.94], [-1.5, 4.57, 24.69], [-1.98, 5.06, 37.76], [-1.59, 7.89, 37.76], [-0.82, 6.36, 36.96], [-2.75, 9.19, 36.96], [-3.77, 7.56, 36.16], [-4.15, 4.72, 36.17], [-2.01, 8.92, 35.17], [-1.56, 6.09, 35.17], [-0.68, 10.14, 34.39], [-2.89, 7.31, 34.39], [-3.74, 5.69, 33.57], [-4.18, 8.53, 33.57], [-1.99, 7.08, 32.61], [-1.58, 9.91, 32.61], [-0.7, 8.3, 31.8], [-2.87, 5.47, 31.8], [4.96, 3.86, 31.0], [-4.19, 6.68, 30.98], [-2.02, 5.26, 30.02], [-1.56, 8.07, 30.03], [-0.7, 6.44, 29.21], [-2.86, 9.3, 29.23], [-3.74, 7.69, 28.46], [-4.21, 4.84, 28.39], [-1.94, 9.01, 27.5], [-1.59, 6.2, 27.45], [-0.71, 4.64, 26.56], [-2.93, 7.37, 26.72], [-3.86, 5.93, 25.83], [-4.01, 8.65, 25.84], [2.37, 5.06, 37.76], [2.76, 7.89, 37.76], [3.53, 6.36, 36.96], [1.6, 9.19, 36.96], [0.58, 7.56, 36.16], [0.2, 4.72, 36.17], [2.35, 8.92, 35.17], [2.79, 6.09, 35.17], [-5.03, 4.48, 34.39], [1.46, 7.31, 34.39], [0.61, 5.69, 33.57], [0.18, 8.53, 33.57], [2.37, 7.08, 32.61], [-5.93, 4.25, 32.61], [3.66, 8.3, 31.8], [1.48, 5.47, 31.8], [0.62, 9.51, 31.0], [0.17, 6.68, 30.99], [2.34, 5.26, 30.0], [2.8, 8.07, 30.02], [3.66, 6.44, 29.19], [1.49, 9.3, 29.23], [0.59, 7.71, 28.46], [0.16, 4.83, 28.38], [2.32, 9.07, 27.46], [2.83, 6.23, 27.38], [3.82, 4.61, 26.52], [1.43, 7.43, 26.7], [0.56, 5.96, 25.84], [0.2, 8.73, 25.9], [-6.33, 5.06, 37.76], [2.76, 2.23, 37.76], [-5.17, 6.36, 36.96], [1.6, 3.52, 36.96], [0.58, 1.89, 36.16], [0.2, 10.39, 36.17], [2.35, 3.26, 35.17], [-5.91, 6.09, 35.17], [3.68, 4.48, 34.39], [1.46, 1.65, 34.39], [-8.1, 5.69, 33.57], [0.18, 2.86, 33.57], [-6.34, 7.08, 32.61], [2.77, 4.25, 32.61], [3.66, 2.63, 31.8], [-7.22, 5.47, 31.8], [0.62, 3.85, 30.97], [0.18, 1.03, 31.0], [-6.35, 5.25, 30.03], [2.8, 2.43, 30.0], [-5.08, 6.46, 29.2], [1.51, 3.66, 29.17], [0.63, 2.05, 28.43], [0.21, 10.57, 28.47], [2.37, 3.42, 27.33], [-5.99, 6.25, 27.42], [-5.14, 4.64, 26.61], [1.35, 1.79, 26.62], [0.45, 0.28, 25.82], [0.09, 3.0, 25.82], [6.72, 5.06, 37.76], [-1.59, 2.23, 37.76], [-0.82, 0.69, 36.96], [-2.75, 3.52, 36.96], [4.93, 7.56, 36.16], [4.55, 4.72, 36.17], [-2.01, 3.26, 35.17], [7.14, 6.09, 35.17], [-0.68, 4.48, 34.39], [5.81, 7.31, 34.39], [4.96, 5.69, 33.57], [-4.18, 2.86, 33.57], [-1.99, 1.41, 32.61], [-1.58, 4.25, 32.61], [-0.7, 2.63, 31.8], [5.83, 5.47, 31.8], [-3.74, 3.86, 30.99], [4.51, 6.67, 30.99], [6.7, 5.26, 30.03], [-1.56, 2.44, 30.02], [-0.7, 0.83, 29.22], [-2.87, 3.67, 29.22], [5.02, 7.68, 28.51], [4.49, 4.8, 28.42], [-2.05, 3.45, 27.41], [7.13, 6.24, 27.47], [-0.6, 10.26, 26.72], [5.74, 7.46, 26.71], [5.11, 5.89, 25.91], [-4.3, 2.94, 25.96]], "largest_force_eV_per_A": 0.078}, "notes_on_the_results": {"warnings": ["The joined cell has rearranged, moving an atom of O in Ba₂ZnO₃ by 1.3 Å, and another search could end elsewhere."]}, "run_times": ["structure search with the learned potential PET-MAD and D3 (228 atoms): 637 s on 16 vCPUs (AMD EPYC).", "r²SCAN+rVV10 potentials and edges of a bulk crystal in our DFT code (24 atoms): 14 s on 16 vCPUs (AMD EPYC).", "HSE06 band edges of a bulk crystal in our DFT code (24 atoms): 9 s on 60 vCPUs (AMD EPYC).", "r²SCAN+rVV10 relaxation of a slab in our DFT code, 3 runs (108 to 228 atoms): 75 to 1,263 s each on 16 vCPUs (AMD EPYC, Intel Xeon).", "r²SCAN+rVV10 single point of a slab in our DFT code (228 atoms): 584 s on 60 vCPUs (Intel Xeon).", "r²SCAN+rVV10 single point of a slab in our DFT code, 2 runs (108 to 120 atoms): 127 to 140 s each on 16 vCPUs (AMD EPYC)."]}